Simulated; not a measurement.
{"step": "CH3N(CH)CH* → CH3NCH* + CH*", "face": "Ir(111)", "method": "r²SCAN+rVV10 single points in two plane-wave PAW programs, our DFT code and VASP 6.6.1 (at 600 eV, mostly on its GW or hard potentials, with real-space projectors and from a rough start in RPBE), on a saddle and the minima on its two sides, as rev-vdW-DF2 made them from a learned potential's path. They share the slab of 96 atoms, the k-mesh and the smearing. Both values are without spin, so that they can be compared. rev-vdW-DF2 found no moment at the saddle, though r²SCAN may have a lower, magnetic state. The minima needn't be the lowest states of the reactants and products, and a star marks what is adsorbed. This tests the programs, and says nothing of the functional's own error.", "bonded": {"before": "C to 2 Ir (×2); N to 1 Ir", "top": "C to 2 Ir (×2); N to 1 Ir", "after": "C to 3 Ir; N to 1 Ir; C to 2 Ir"}, "top_above_the_minimum_before_it_eV": {"our DFT code": 0.699, "VASP": 0.703, "difference": "0.004 eV, 0.6% of their mean size"}, "top_above_the_minimum_after_it_eV": {"our DFT code": 1.309, "VASP": 1.305, "difference": "0.004 eV, 0.3% of their mean size"}, "run_times": ["r²SCAN+rVV10 single point on a slab in our DFT code, with a search for lower electronic states, 3 runs (105 atoms): 453 to 708 s each on 16 vCPUs (Intel Xeon)."]}